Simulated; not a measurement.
{"series": "Paramagnetic pairs with Sn on a site of Ge in SiGe, ordered as zinc blende (the real alloy is random), at the charge 0", "what_changes": "its partner (a small v is a vacancy)", "about": "These values are gathered from the members' own records, and the series may have further members that aren't given here. A pair of members is compared in the methods that have both. The methods disagree on it if two put it in opposite orders, each by more than any stated margin, and it's otherwise too close to tell if one is within that margin. Signs are counted likewise. A percentage is null where the mean size is within the margin. Agreement between methods doesn't show that they're right.", "quantities": [{"quantity": "the principal hyperfine coupling of ⁷³Ge, for the shell and along the axis where it's largest in HSE06, in MHz", "methods_and_checks": ["These are calculated by DFT in VASP, in HSE06, a dielectric-dependent PBE0, r²SCAN and PBEsol, all at HSE06's static structure, with no spin–orbit coupling. Even in the hybrids, a small isotropic part can be off by tens of per cent or more for that reason, as each record's tests on radicals show. Each cell has one k-point. For the same spin density a coupling goes as 1/S. Against measured couplings, HSE06's median error in size was 7% for nuclei other than transition-metal guests' own, which passed our check, and 39% for those, which missed it: d³ and d⁵ ions were too small, and the d⁷ and d⁸ ions of Co, Ni and Cu too large."], "members": [{"member": "H_i, S = 1/2", "note": "its one k-point may be rough; never the lowest charge. In PBEsol this coupling differs between the one k-point and a mesh by 43% of the larger.", "HSE06": -16.1, "DD-PBE0": -11.6, "r²SCAN": -13.3, "PBEsol": -8.01}, {"member": "v_Si, S = 1", "note": "another state is close; its spin is spread widely", "HSE06": -65.6, "DD-PBE0": -54.4, "r²SCAN": -58.1, "PBEsol": -47.5}], "agreement": {"margin": 1.0, "all methods": {"on_each_member's_sign": {"agree": 2, "disagree": 0}, "on_each_pair's_order": {"agree": 1, "disagree": 0}}, "DD-PBE0 against HSE06": {"on_each_member's_sign": {"agree": 2, "disagree": 0}, "on_each_pair's_order": {"agree": 1, "disagree": 0}, "mean_difference": 7.85, "mean_absolute_difference_as_percent_of_the_mean_size": 19.2, "mean_absolute_difference_in_changes_between_members_as_percent_of_their_mean_size": 13.5}, "r²SCAN against HSE06": {"on_each_member's_sign": {"agree": 2, "disagree": 0}, "on_each_pair's_order": {"agree": 1, "disagree": 0}, "mean_difference": 5.15, "mean_absolute_difference_as_percent_of_the_mean_size": 12.6, "mean_absolute_difference_in_changes_between_members_as_percent_of_their_mean_size": 9.5}, "PBEsol against HSE06": {"on_each_member's_sign": {"agree": 2, "disagree": 0}, "on_each_pair's_order": {"agree": 1, "disagree": 0}, "mean_difference": 13.1, "mean_absolute_difference_as_percent_of_the_mean_size": 32.1, "mean_absolute_difference_in_changes_between_members_as_percent_of_their_mean_size": 20.2}}}, {"quantity": "the principal hyperfine coupling of ²⁹Si, for the shell and along the axis where it's largest in HSE06, in MHz", "methods_and_checks": ["These are calculated by DFT in VASP, in HSE06, a dielectric-dependent PBE0, r²SCAN and PBEsol, all at HSE06's static structure, with no spin–orbit coupling. Even in the hybrids, a small isotropic part can be off by tens of per cent or more for that reason, as each record's tests on radicals show. Each cell has one k-point. For the same spin density a coupling goes as 1/S. Against measured couplings, HSE06's median error in size was 7% for nuclei other than transition-metal guests' own, which passed our check, and 39% for those, which missed it: d³ and d⁵ ions were too small, and the d⁷ and d⁸ ions of Co, Ni and Cu too large."], "members": [{"member": "H_i, S = 1/2", "note": "its one k-point may be rough; never the lowest charge. In PBEsol this coupling differs between the one k-point and a mesh by 42% of the larger.", "HSE06": -11.9, "DD-PBE0": -9.75, "r²SCAN": -12.4, "PBEsol": -7.77}, {"member": "v_Si, S = 1", "note": "another state is close; its spin is spread widely. In PBEsol this coupling differs between the one k-point and a mesh by 24% of the larger.", "HSE06": -33.6, "DD-PBE0": -28.9, "r²SCAN": -35.3, "PBEsol": -25.2}], "agreement": {"margin": 1.0, "all methods": {"on_each_member's_sign": {"agree": 2, "disagree": 0}, "on_each_pair's_order": {"agree": 1, "disagree": 0}}, "DD-PBE0 against HSE06": {"on_each_member's_sign": {"agree": 2, "disagree": 0}, "on_each_pair's_order": {"agree": 1, "disagree": 0}, "mean_difference": 3.43, "mean_absolute_difference_as_percent_of_the_mean_size": 15.1, "mean_absolute_difference_in_changes_between_members_as_percent_of_their_mean_size": 11.8}, "r²SCAN against HSE06": {"on_each_member's_sign": {"agree": 2, "disagree": 0}, "on_each_pair's_order": {"agree": 1, "disagree": 0}, "mean_difference": -1.1, "mean_absolute_difference_as_percent_of_the_mean_size": 4.8, "mean_absolute_difference_in_changes_between_members_as_percent_of_their_mean_size": 5.5}, "PBEsol against HSE06": {"on_each_member's_sign": {"agree": 2, "disagree": 0}, "on_each_pair's_order": {"agree": 1, "disagree": 0}, "mean_difference": 6.27, "mean_absolute_difference_as_percent_of_the_mean_size": 27.5, "mean_absolute_difference_in_changes_between_members_as_percent_of_their_mean_size": 19.7}}}]}